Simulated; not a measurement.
{"material": "P4₂/mnm SnO₂(110) on F-43m CdSe(110)", "family": "junctions of semiconductors and insulators", "design": {"substrate": "CdSe F-43m", "film": "SnO2", "fit": 1}, "method": "One abrupt interface between two stoichiometric slabs in vacuum, at 0 K, with the film strained to the substrate. Indices are on the axes of each space group's standard setting. Each crystal was relaxed beforehand in r²SCAN+rVV10 in VASP. The learned potential PET-MAD ranked its faces and endings, and with D3 chose the arrangement, and but for magnetic metals and some other magnets set the film's thinning and inner displacements and each slab's far face, which DFT holds as they are. r²SCAN+rVV10 in our DFT code (PAW, 480 eV, dipole correction) relaxed up to 6 Å on each side of the interface, and the same atoms of each slab alone, for up to three pairs of endings. The values are those of the pair with the highest work of separation less the cost of its two cuts, which is the potential's less what the bare slabs gain in DFT. Band edges are those of the unstrained bulk crystals in HSE06, plus any spin–orbit shift from r²SCAN in VASP, lined up by the atoms' potentials in each slab's middle, and followed to the interface along any field there.", "check_against_measurements": {"summary": "The valence offsets were compared with published measurements on 103 pairs, whatever face was measured, and the conduction offsets on 40, many of them derived from measured gaps. They were 0.91 and 0.93 eV off (root mean square). Half of the valence offsets were within 0.38 eV, but 19 missed by over 1 eV, and the worst by 3.9 eV. Sorted afterwards, those with a face that is said to be made neutral by a partly filled plane, or with a warning of a field, did no better than predicting no change, and those with a gap of over 6 eV were about 1.2 eV off. The work and the dipole are unchecked. About a fifth of the library was added after this comparison: most of its magnets, ordered alloys and semimetals, every crystal of over 24 atoms, and those with Pr, Nd or a noble gas.", "properties": {"valence offset": {"bar": "missed, with a mean error in a change of 0.92 eV, against a bar of 0.35 and 1.76 for predicting no change", "least_change_taken_as_resolved": "0.95 eV"}, "conduction offset": {"bar": "missed, with a mean error in a change of 0.70 eV, against a bar of 0.35 and 1.42 for predicting no change", "least_change_taken_as_resolved": "0.95 eV"}}}, "known_limit": "Our DFT code often warns that a k-mesh, which is shifted off Γ, lacks the crystal's symmetry. For 107 bulk crystals with that warning, the HSE06 gaps were within 0.1 eV of VASP's. Its effect on the slabs is untested.", "warnings": ["Nothing tests how far the two crystals would react in time, or whether this interface could be grown. Other faces, endings or oxygen contents can give very different values."], "substrate": {"formula": "CdSe", "space_group": "F-43m", "lattice_lengths_A": [6.111, 6.111, 6.111], "face": "(110)", "cells_in_the_ending": 1, "outer_planes_before_relaxing": "CdSe, CdSe at 2.2 Å", "on_the_relaxed_bare_face": "each element's outermost atom lies at a depth of 0.0 Å for Se and 0.7 Å for Cd", "hse06_gap_eV": 1.39, "r2scan_rvv10_gap_without_spin_orbit_coupling_eV": 1.01, "spin_orbit_coupling_included": true, "bare_ionisation_energy_eV": 6.18, "bare_electron_affinity_eV": 4.79}, "film": {"formula": "SnO2", "space_group": "P4_2/mnm", "lattice_lengths_A": [4.752, 4.752, 3.205], "face": "(110)", "cells_in_the_ending": 1, "outer_planes_before_relaxing": "O, Sn₂O₂ at 1.3 Å, O at 2.6 Å", "on_the_relaxed_bare_face": "each element's outermost atom lies at a depth of 0.0 Å for O and 1.2 Å for Sn", "note": "The lattice lengths are the unstrained crystal's, and the bare levels the strained film's.", "hse06_gap_eV": 2.85, "r2scan_rvv10_gap_without_spin_orbit_coupling_eV": 1.75, "spin_orbit_coupling_included": true, "bare_ionisation_energy_eV": 9.13, "bare_electron_affinity_eV": 6.28}, "fit": "4 cells of SnO₂(110) on 3 of CdSe(110), with [001] along [001], in 79.2 Å² and 210 atoms; the film is strained by −3.5% and −4.7% in the plane and +1.9% along its normal", "values": {"valence_offset_eV": -2.17, "conduction_offset_eV": -0.71, "work_of_separation_J_per_m2": 0.49, "shortest_distance_across_A": 2.23, "interface_dipole_eV": 0.77, "alignment": "staggered (type II), with the lower conduction edge in SnO₂ and the higher valence edge in CdSe"}, "standard_errors": {}, "definitions": {"valence_offset_eV": "The film's valence edge less the substrate's.", "conduction_offset_eV": "The film's conduction edge less the substrate's.", "work_of_separation_J_per_m2": "The energy to part the interface into two relaxed slabs, with the film still strained.", "shortest_distance_across_A": "The shortest distance between an atom of the substrate and one of the film.", "interface_dipole_eV": "How far joining raises the film's levels against the substrate's, from where a common vacuum level puts them."}, "search": ["the learned potential PET-MAD, with D3's dispersion, relaxed 32 placings, and has a work of separation of 0.57 J/m² for this one", "CdSe ends, before relaxing and in one cell of its face, in CdSe, CdSe at 2.2 Å", "SnO₂ ends, before relaxing and in one cell of its face, in O, Sn₂O₂ at 1.3 Å, O at 2.6 Å"], "other_endings": [], "bonding": "shortest distance across 2.23 Å (O–Cd, the film's atom first); contacts within 1.17 times their covalent radii and 0.7 Å of both atoms' shortest: O–Cd 3.8 per nm² at 2.23–2.40 Å, Sn–Se 2.5 per nm² at 2.78–3.03 Å", "structure": {"cell_A": [[0.0, 6.111, 0.0], [-12.963, 0.0, 0.0], [0.0, 0.0, 57.6]], "symbols": "Cd Se Cd Se Cd Se Cd Se Cd Se Cd Se Cd Se Cd Se Cd Se Cd Se Cd Se Cd Se Cd Se Cd Se Cd Se Cd Se Cd Se Cd Se Cd Se Cd Se Cd Se Cd Se Cd Se Cd Se Cd Se Cd Se Cd Se Cd Se Cd Se Cd Se Cd Se Cd Se Cd Se O Sn Sn O O O O Sn Sn O O O O Sn Sn O O O O Sn Sn O O O O Sn Sn O O O O Sn Sn O O O O Sn Sn O O O O Sn Sn O O O O Sn Sn O O O O Sn Sn O O O O Sn Sn O O O O Sn Sn O O O O Sn Sn O O O O Sn Sn O O O O Sn Sn O O O O Sn Sn O O O O Sn Sn O O O O Sn Sn O O O O Sn Sn O O O O Sn Sn O O O O Sn Sn O O O O Sn Sn O O O O Sn Sn O O O O Sn Sn O O O", "substrate_atoms": 66, "positions_from_the_learned_potential_A": [[-8.64, 0.48, 7.94], [-6.48, 1.69, 7.21], [-6.48, 3.07, 9.43], [-8.64, 4.6, 9.6], [-8.64, 0.04, 11.76], [-6.48, 1.57, 11.67], [-6.48, 3.06, 13.87], [-8.64, 4.58, 13.87], [-8.64, 0.0, 16.03], [-6.48, 1.53, 16.03], [-6.48, 3.06, 18.19], [-8.64, 4.58, 18.19], [-8.64, 0.0, 20.35], [-6.48, 1.53, 20.35], [-6.48, 3.06, 22.51], [-8.64, 4.58, 22.51], [-8.62, 6.04, 24.69], [-6.57, 1.62, 24.75], [-6.47, 2.98, 27.04], [-8.55, 4.66, 26.97], [-8.61, 0.37, 28.9], [-6.03, 1.35, 29.08], [-4.32, 0.48, 7.94], [-2.15, 1.69, 7.21], [-2.16, 3.07, 9.43], [-4.32, 4.6, 9.6], [-4.32, 0.04, 11.76], [-2.16, 1.57, 11.67], [-2.16, 3.06, 13.87], [-4.32, 4.58, 13.87], [-4.32, 0.0, 16.03], [-2.16, 1.53, 16.03], [-2.16, 3.06, 18.19], [-4.32, 4.58, 18.19], [-4.32, 0.0, 20.35], [-2.16, 1.53, 20.35], [-2.16, 3.06, 22.51], [-4.32, 4.58, 22.51], [-4.46, 0.11, 24.56], [-2.15, 1.43, 24.64], [-2.18, 3.42, 26.29], [-4.41, 4.6, 26.67], [-3.94, 5.79, 28.9], [-2.33, 1.77, 28.53], [-12.96, 0.48, 7.94], [-10.8, 1.69, 7.21], [-10.8, 3.07, 9.43], [-12.96, 4.6, 9.6], [-12.96, 0.04, 11.76], [-10.8, 1.57, 11.67], [-10.8, 3.06, 13.87], [0.0, 4.58, 13.87], [0.0, 0.0, 16.03], [-10.8, 1.53, 16.03], [-10.8, 3.06, 18.19], [0.0, 4.58, 18.19], [0.0, 0.0, 20.35], [-10.8, 1.53, 20.35], [-10.8, 3.06, 22.51], [0.0, 4.58, 22.51], [-12.78, 0.12, 24.51], [-10.69, 1.63, 24.76], [-10.68, 3.13, 27.0], [-12.88, 4.57, 26.59], [-0.19, 0.39, 28.19], [-11.12, 1.59, 29.06], [-5.75, 1.98, 50.39], [-8.77, 1.98, 48.86], [-5.5, 3.51, 49.19], [-9.92, 3.51, 49.48], [-7.51, 3.51, 48.78], [-5.28, 1.98, 47.72], [-8.92, 1.98, 46.87], [-11.99, 1.98, 45.66], [-8.78, 3.51, 45.53], [-6.81, 3.51, 45.71], [-10.75, 3.51, 45.46], [-8.75, 1.98, 44.23], [-12.0, 1.98, 43.51], [-8.76, 1.98, 42.16], [-12.0, 3.51, 42.16], [-10.02, 3.5, 42.16], [-7.49, 3.52, 42.15], [-11.99, 1.98, 40.81], [-8.76, 1.98, 40.09], [-12.0, 1.98, 38.74], [-8.76, 3.51, 38.74], [-6.78, 3.5, 38.74], [-10.73, 3.52, 38.73], [-8.75, 1.98, 37.38], [-12.0, 1.98, 36.66], [-8.76, 1.99, 35.34], [-12.01, 3.49, 35.36], [-10.05, 3.51, 35.32], [-7.48, 3.51, 35.32], [-12.08, 2.0, 33.9], [-8.76, 2.05, 33.28], [-11.96, 1.97, 31.81], [-8.76, 3.52, 31.81], [-6.75, 3.58, 31.75], [-10.77, 3.56, 31.81], [-8.68, 1.9, 30.67], [-12.23, 1.98, 50.39], [-2.29, 1.98, 48.86], [-11.99, 3.51, 49.19], [-3.44, 3.51, 49.48], [-1.03, 3.51, 48.78], [-11.76, 1.98, 47.72], [-2.44, 1.98, 46.87], [-5.51, 1.98, 45.66], [-2.3, 3.51, 45.53], [-0.33, 3.51, 45.71], [-4.27, 3.51, 45.46], [-2.27, 1.98, 44.23], [-5.52, 1.98, 43.51], [-2.28, 1.98, 42.16], [-5.52, 3.51, 42.16], [-3.54, 3.5, 42.16], [-1.01, 3.52, 42.15], [-5.51, 1.98, 40.81], [-2.28, 1.98, 40.09], [-5.52, 1.98, 38.74], [-2.28, 3.51, 38.74], [-0.3, 3.5, 38.74], [-4.25, 3.52, 38.73], [-2.27, 1.98, 37.38], [-5.52, 1.98, 36.66], [-2.28, 1.98, 35.31], [-5.52, 3.49, 35.36], [-3.54, 3.5, 35.22], [-1.02, 3.51, 35.25], [-5.48, 2.0, 33.89], [-2.22, 2.01, 33.07], [-5.62, 1.95, 31.77], [-2.28, 3.56, 31.72], [-0.27, 3.53, 31.49], [-4.28, 3.49, 31.58], [-2.27, 1.98, 30.39], [-5.75, 5.03, 50.39], [-8.77, 5.04, 48.86], [-5.5, 0.45, 49.19], [-9.92, 0.45, 49.48], [-7.51, 0.45, 48.78], [-5.28, 5.03, 47.72], [-8.92, 5.04, 46.87], [-11.99, 5.03, 45.66], [-8.78, 0.45, 45.53], [-6.81, 0.45, 45.71], [-10.75, 0.45, 45.46], [-8.75, 5.04, 44.23], [-12.0, 5.04, 43.51], [-8.76, 5.04, 42.16], [-12.0, 0.45, 42.16], [-10.02, 0.45, 42.16], [-7.49, 0.46, 42.15], [-11.99, 5.04, 40.81], [-8.76, 5.04, 40.09], [-12.0, 5.04, 38.74], [-8.76, 0.45, 38.74], [-6.78, 0.45, 38.74], [-10.73, 0.46, 38.73], [-8.75, 5.04, 37.38], [-12.0, 5.04, 36.66], [-8.76, 5.03, 35.35], [-12.0, 0.47, 35.35], [-10.04, 0.45, 35.24], [-7.49, 0.45, 35.25], [-12.11, 5.03, 34.03], [-8.77, 4.96, 33.3], [-12.05, 5.02, 32.09], [-8.76, 0.44, 32.06], [-6.76, 0.36, 32.06], [-10.77, 0.4, 32.02], [-8.79, 5.12, 30.61], [-12.23, 5.03, 50.39], [-2.29, 5.04, 48.86], [-11.99, 0.45, 49.19], [-3.44, 0.45, 49.48], [-1.03, 0.45, 48.78], [-11.76, 5.03, 47.72], [-2.44, 5.04, 46.87], [-5.51, 5.03, 45.66], [-2.3, 0.45, 45.53], [-0.33, 0.45, 45.71], [-4.27, 0.45, 45.46], [-2.27, 5.04, 44.23], [-5.52, 5.04, 43.51], [-2.28, 5.04, 42.16], [-5.52, 0.45, 42.16], [-3.54, 0.45, 42.16], [-1.01, 0.46, 42.15], [-5.51, 5.04, 40.81], [-2.28, 5.04, 40.09], [-5.52, 5.04, 38.74], [-2.28, 0.45, 38.74], [-0.3, 0.45, 38.74], [-4.25, 0.46, 38.73], [-2.27, 5.04, 37.38], [-5.52, 5.04, 36.66], [-2.28, 5.04, 35.34], [-5.53, 0.48, 35.34], [-3.54, 0.46, 35.19], [-1.02, 0.46, 35.22], [-5.43, 5.02, 34.06], [-2.23, 5.02, 33.15], [-5.46, 5.01, 32.13], [-2.26, 0.44, 31.81], [-0.26, 0.42, 31.46], [-4.27, 0.42, 31.61], [-2.38, 5.09, 30.37]], "relaxed_positions_A": [[-8.64, 0.48, 7.94], [-6.48, 1.69, 7.21], [-6.48, 3.07, 9.43], [-8.64, 4.6, 9.6], [-8.64, 0.04, 11.76], [-6.48, 1.57, 11.67], [-6.48, 3.06, 13.87], [-8.64, 4.58, 13.87], [-8.64, 0.0, 16.03], [-6.48, 1.53, 16.03], [-6.48, 3.06, 18.19], [-8.64, 4.58, 18.19], [-8.64, 0.0, 20.35], [-6.48, 1.53, 20.35], [-6.48, 3.06, 22.51], [-8.64, 4.58, 22.51], [-8.54, 6.0, 24.76], [-6.49, 1.62, 24.8], [-6.3, 3.0, 27.14], [-8.47, 4.6, 27.06], [-8.51, 0.34, 29.05], [-5.92, 1.32, 29.22], [-4.32, 0.48, 7.94], [-2.15, 1.69, 7.21], [-2.16, 3.07, 9.43], [-4.32, 4.6, 9.6], [-4.32, 0.04, 11.76], [-2.16, 1.57, 11.67], [-2.16, 3.06, 13.87], [-4.32, 4.58, 13.87], [-4.32, 0.0, 16.03], [-2.16, 1.53, 16.03], [-2.16, 3.06, 18.19], [-4.32, 4.58, 18.19], [-4.32, 0.0, 20.35], [-2.16, 1.53, 20.35], [-2.16, 3.06, 22.51], [-4.32, 4.58, 22.51], [-4.42, 0.02, 24.65], [-2.12, 1.32, 24.44], [-2.16, 3.04, 26.38], [-4.22, 4.59, 26.79], [-3.56, 6.09, 28.84], [-1.79, 1.83, 28.6], [-12.96, 0.48, 7.94], [-10.8, 1.69, 7.21], [-10.8, 3.07, 9.43], [-12.96, 4.6, 9.6], [-12.96, 0.04, 11.76], [-10.8, 1.57, 11.67], [-10.8, 3.06, 13.87], [0.0, 4.58, 13.87], [0.0, 0.0, 16.03], [-10.8, 1.53, 16.03], [-10.8, 3.06, 18.19], [0.0, 4.58, 18.19], [0.0, 0.0, 20.35], [-10.8, 1.53, 20.35], [-10.8, 3.06, 22.51], [0.0, 4.58, 22.51], [-12.72, 0.13, 24.52], [-10.59, 1.6, 24.76], [-10.62, 3.05, 27.09], [-12.8, 4.37, 26.39], [-0.01, 0.2, 27.97], [-11.05, 1.43, 29.14], [-5.84, 1.95, 50.64], [-8.87, 1.96, 49.1], [-5.6, 3.48, 49.44], [-10.01, 3.48, 49.72], [-7.6, 3.48, 49.02], [-5.37, 1.95, 47.97], [-9.01, 1.95, 47.12], [-12.09, 1.95, 45.9], [-8.87, 3.48, 45.78], [-6.9, 3.48, 45.96], [-10.84, 3.48, 45.7], [-8.85, 1.95, 44.48], [-12.1, 1.95, 43.76], [-8.85, 1.96, 42.41], [-12.09, 3.48, 42.41], [-10.12, 3.48, 42.41], [-7.58, 3.49, 42.4], [-12.09, 1.95, 41.05], [-8.86, 1.95, 40.33], [-12.09, 1.96, 38.98], [-8.85, 3.48, 38.98], [-6.88, 3.48, 38.98], [-10.82, 3.49, 38.97], [-8.85, 1.95, 37.63], [-12.1, 1.95, 36.91], [-8.88, 1.96, 35.54], [-12.11, 3.46, 35.57], [-10.15, 3.51, 35.52], [-7.61, 3.46, 35.7], [-12.16, 1.97, 34.12], [-8.86, 2.04, 33.49], [-12.02, 1.94, 31.96], [-8.81, 3.5, 31.97], [-6.77, 3.47, 31.74], [-10.87, 3.57, 32.04], [-8.87, 1.89, 30.84], [-12.33, 1.95, 50.64], [-2.38, 1.96, 49.1], [-12.08, 3.48, 49.44], [-3.53, 3.48, 49.72], [-1.12, 3.48, 49.02], [-11.85, 1.95, 47.97], [-2.53, 1.95, 47.12], [-5.6, 1.95, 45.9], [-2.39, 3.48, 45.78], [-0.42, 3.48, 45.96], [-4.36, 3.48, 45.7], [-2.36, 1.95, 44.48], [-5.62, 1.95, 43.76], [-2.37, 1.96, 42.41], [-5.61, 3.48, 42.41], [-3.64, 3.48, 42.41], [-1.1, 3.49, 42.4], [-5.61, 1.95, 41.05], [-2.37, 1.95, 40.33], [-5.61, 1.96, 38.98], [-2.37, 3.48, 38.98], [-0.39, 3.48, 38.98], [-4.34, 3.49, 38.97], [-2.36, 1.95, 37.63], [-5.62, 1.95, 36.91], [-2.39, 1.96, 35.51], [-5.63, 3.45, 35.58], [-3.65, 3.51, 35.45], [-1.11, 3.47, 35.65], [-5.7, 1.97, 34.2], [-2.14, 1.99, 33.44], [-5.37, 1.94, 31.88], [-2.44, 3.52, 32.01], [-0.41, 3.45, 31.64], [-4.38, 3.6, 32.52], [-3.21, 1.95, 31.01], [-5.84, 5.01, 50.64], [-8.87, 5.01, 49.1], [-5.6, 0.42, 49.44], [-10.01, 0.43, 49.72], [-7.6, 0.43, 49.02], [-5.37, 5.01, 47.97], [-9.01, 5.01, 47.12], [-12.09, 5.01, 45.9], [-8.87, 0.43, 45.78], [-6.9, 0.43, 45.96], [-10.84, 0.43, 45.7], [-8.85, 5.01, 44.48], [-12.1, 5.01, 43.76], [-8.85, 5.01, 42.41], [-12.09, 0.43, 42.41], [-10.12, 0.42, 42.41], [-7.58, 0.43, 42.4], [-12.09, 5.01, 41.05], [-8.86, 5.01, 40.33], [-12.09, 5.01, 38.98], [-8.85, 0.43, 38.98], [-6.88, 0.42, 38.98], [-10.82, 0.43, 38.97], [-8.85, 5.01, 37.63], [-12.1, 5.01, 36.91], [-8.83, 5.0, 35.56], [-12.1, 0.45, 35.56], [-10.14, 0.41, 35.45], [-7.62, 0.45, 35.63], [-12.22, 5.0, 34.25], [-8.7, 4.95, 33.48], [-12.25, 4.99, 32.29], [-8.84, 0.45, 32.22], [-6.83, 0.49, 32.06], [-10.88, 0.34, 32.26], [-8.85, 5.11, 30.8], [-12.33, 5.01, 50.64], [-2.38, 5.01, 49.1], [-12.08, 0.42, 49.44], [-3.53, 0.43, 49.72], [-1.12, 0.43, 49.02], [-11.85, 5.01, 47.97], [-2.53, 5.01, 47.12], [-5.6, 5.01, 45.9], [-2.39, 0.43, 45.78], [-0.42, 0.43, 45.96], [-4.36, 0.43, 45.7], [-2.36, 5.01, 44.48], [-5.62, 5.01, 43.76], [-2.37, 5.01, 42.41], [-5.61, 0.43, 42.41], [-3.64, 0.42, 42.41], [-1.1, 0.43, 42.4], [-5.61, 5.01, 41.05], [-2.37, 5.01, 40.33], [-5.61, 5.01, 38.98], [-2.37, 0.43, 38.98], [-0.39, 0.42, 38.98], [-4.34, 0.43, 38.97], [-2.36, 5.01, 37.63], [-5.62, 5.01, 36.91], [-2.34, 5.01, 35.54], [-5.64, 0.46, 35.57], [-3.65, 0.41, 35.43], [-1.11, 0.44, 35.62], [-5.88, 5.0, 34.36], [-2.04, 5.0, 33.43], [-5.76, 5.01, 32.43], [-2.42, 0.44, 32.11], [-0.4, 0.44, 31.65], [-4.38, 0.3, 32.53], [-2.65, 5.08, 30.73]], "largest_force_eV_per_A": 0.061}, "notes_on_the_results": {"warnings": ["In the slab of SnO₂, the elements' potentials have shifted from the bulk's by amounts that differ by 0.33 eV, and their mean places its edges."]}, "run_times": ["structure search with the learned potential PET-MAD and D3 (210 atoms): 516 s on 16 vCPUs (AMD EPYC).", "r²SCAN+rVV10 potentials and edges of a bulk crystal in our DFT code, 2 runs (2 to 6 atoms): 6 s each on 16 vCPUs (Intel Xeon).", "HSE06 band edges of a bulk crystal in our DFT code, 2 runs (2 to 6 atoms): 5 to 11 s each on 16 vCPUs (AMD EPYC, Intel Xeon).", "r²SCAN+rVV10 relaxation of a slab in our DFT code, 4 runs (66 to 210 atoms): 72 to 3,805 s each on 16 vCPUs (AMD EPYC, Intel Xeon).", "r²SCAN+rVV10 single point of a slab in our DFT code, 3 runs (66 to 210 atoms): 49 to 687 s each on 16 vCPUs (AMD EPYC, Intel Xeon)."]}